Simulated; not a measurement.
{"material": "I4/mmm Ca₄Sb₂O(001) on Ia-3 Lu₂O₃(100)", "family": "junctions of semiconductors and insulators", "design": {"substrate": "Lu2O3", "film": "Ca4Sb2O", "fit": 1}, "method": "One abrupt interface between two stoichiometric slabs in vacuum, at 0 K, with the film strained to the substrate. Indices are on the axes of each space group's standard setting. Each crystal was relaxed beforehand in r²SCAN+rVV10 in VASP. The learned potential PET-MAD ranked its faces and endings, and with D3 chose the arrangement, and but for magnetic metals and some other magnets set the film's thinning and inner displacements and each slab's far face, which DFT holds as they are. r²SCAN+rVV10 in our DFT code (PAW, 480 eV, dipole correction) relaxed up to 6 Å on each side of the interface, and the same atoms of each slab alone, for up to three pairs of endings. The values are those of the pair with the highest work of separation less the cost of its two cuts, which is the potential's less what the bare slabs gain in DFT. Band edges are those of the unstrained bulk crystals in HSE06, plus any spin–orbit shift from r²SCAN in VASP, lined up by the atoms' potentials in each slab's middle, and followed to the interface along any field there.", "check_against_measurements": {"summary": "The valence offsets were compared with published measurements on 103 pairs, whatever face was measured, and the conduction offsets on 40, many of them derived from measured gaps. They were 0.91 and 0.93 eV off (root mean square). Half of the valence offsets were within 0.38 eV, but 19 missed by over 1 eV, and the worst by 3.9 eV. Sorted afterwards, those with a face that is said to be made neutral by a partly filled plane, or with a warning of a field, did no better than predicting no change, and those with a gap of over 6 eV were about 1.2 eV off. The work and the dipole are unchecked. About a fifth of the library was added after this comparison: most of its magnets, ordered alloys and semimetals, every crystal of over 24 atoms, and those with Pr, Nd or a noble gas.", "properties": {"valence offset": {"bar": "missed, with a mean error in a change of 0.92 eV, against a bar of 0.35 and 1.76 for predicting no change", "least_change_taken_as_resolved": "0.95 eV"}, "conduction offset": {"bar": "missed, with a mean error in a change of 0.70 eV, against a bar of 0.35 and 1.42 for predicting no change", "least_change_taken_as_resolved": "0.95 eV"}}}, "warnings": ["The 4f electrons of Lu are held in the core, as for a trivalent atom, by pslibrary's PAW files with an added f projector that was set by agreement with VASP.", "Only those faces of Lu₂O₃ that have small cells were tried, so it may have one of lower energy.", "Nothing tests how far the two crystals would react in time, or whether this interface could be grown. Other faces, endings or oxygen contents can give very different values."], "caution": "Some of these results are doubtful; see the notes after them.", "substrate": {"formula": "Lu2O3", "space_group": "Ia-3", "face": "(100)", "cells_in_the_ending": 1, "outer_planes_before_relaxing": "O, Lu₂ at 1.2 Å, Lu₂ at 1.6 Å, O₇ at 2.4 Å (the cut goes through a plane of O₈, and leaves it partly filled, with O)", "on_the_relaxed_bare_face": "each element's outermost atom lies at a depth of 0.0 Å for O and 1.2 Å for Lu", "hse06_gap_eV": 5.72, "r2scan_rvv10_gap_without_spin_orbit_coupling_eV": 4.64, "spin_orbit_coupling_included": true, "bare_ionisation_energy_eV": 5.88, "bare_electron_affinity_eV": 0.16}, "film": {"formula": "Ca4Sb2O", "space_group": "I4/mmm", "face": "(001)", "cells_in_the_ending": 1, "outer_planes_before_relaxing": "Ca, Sb at 0.4 Å, Ca₂O at 2.7 Å", "on_the_relaxed_bare_face": "each element's outermost atom lies at a depth of 0.0 Å for Ca, 0.3 Å for Sb and 2.5 Å for O", "note": "The lattice lengths are the unstrained crystal's, and the bare levels the strained film's.", "hse06_gap_eV": 1.36, "r2scan_rvv10_gap_without_spin_orbit_coupling_eV": 1.24, "spin_orbit_coupling_included": true, "bare_ionisation_energy_eV": 3.87, "bare_electron_affinity_eV": 2.51}, "fit": "5 cells of Ca₄Sb₂O(001) on 1 of Lu₂O₃(100), with [120] along [001], in 104.8 Å² and 265 atoms; the film is strained by −2.1% and −2.1% in the plane and +1.3% along its normal", "values": {"valence_offset_eV": 3.87, "conduction_offset_eV": -0.49, "work_of_separation_J_per_m2": 1.65, "shortest_distance_across_A": 2.18, "interface_dipole_eV": 1.86, "alignment": "straddling (type I), with the lower conduction edge in Ca₄Sb₂O and the higher valence edge in Ca₄Sb₂O"}, "standard_errors": {"valence_offset_eV": 0.07, "conduction_offset_eV": 0.07, "interface_dipole_eV": 0.07}, "definitions": {"valence_offset_eV": "The film's valence edge less the substrate's.", "conduction_offset_eV": "The film's conduction edge less the substrate's.", "work_of_separation_J_per_m2": "The energy to part the interface into two relaxed slabs, with the film still strained.", "shortest_distance_across_A": "The shortest distance between an atom of the substrate and one of the film.", "interface_dipole_eV": "How far joining raises the film's levels against the substrate's, from where a common vacuum level puts them.", "standard_errors": "Rough allowances for tied endings, a field in a slab, charge in r²SCAN's bands or a semimetal's gap on the k-mesh. They aren't statistical, and leave out the method's own error."}, "search": ["the learned potential PET-MAD, with D3's dispersion, relaxed 32 placings of 2 pairs of endings, and has a work of separation of 1.73 J/m² for this one", "Lu₂O₃ ends, before relaxing and in one cell of its face, in O, Lu₂ at 1.2 Å, Lu₂ at 1.6 Å, O₇ at 2.4 Å (the cut goes through a plane of O₈, and leaves it partly filled, with O)", "Ca₄Sb₂O ends, before relaxing and in one cell of its face, in Ca, Sb at 0.4 Å, Ca₂O at 2.7 Å"], "other_endings": ["in the same DFT with Lu₂O₃ ending in O₂, Lu₂ at 1.2 Å, Lu₂ at 1.6 Å, O₆ at 2.4 Å (the cut goes through a plane of O₈, and leaves it partly filled, with O₂), which ranks 0.21 J/m² behind: valence offset +4.14 eV, conduction offset −0.21 eV, dipole +2.00 eV and work of separation 1.36 J/m², with a bare ionisation energy of 6.02 eV for Lu₂O₃ and Ca–O nearest across (its joined cell's furthest atom, of O, moved 3.66 Å; less sure, for states deep in a bare slab's gap, a rearranged joined cell, a rearranged bare slab and the start of a reaction or of mixing)"], "bonding": "shortest distance across 2.18 Å (Ca–O, the film's atom first); contacts within 1.17 times their covalent radii and 0.7 Å of both atoms' shortest: Ca–O 6.7 per nm² at 2.18–2.44 Å, Sb–Lu 4.8 per nm² at 2.90–3.28 Å, Ca–Lu 3.8 per nm² at 3.26–3.56 Å", "structure": {"cell_A": [[10.239, 0.0, 0.0], [0.0, 10.239, 0.0], [0.0, 0.0, 60.48]], "symbols": "O Lu Lu Lu Lu O O O O O O O O O O O Lu Lu Lu Lu Lu Lu Lu Lu O O O O O O O O O O O O Lu Lu Lu Lu Lu Lu Lu Lu O O O O O O O O O O O O Lu Lu Lu Lu Lu Lu Lu Lu O O O O O O O O O O O O Lu Lu Lu Lu Lu Lu Lu Lu O O O O O O O O O O O O Lu Lu Lu Lu Lu Lu Lu Lu O O O O O O O O O O O O Lu Lu Lu Lu Lu Lu Lu Lu O O O O O O O O O O O O Lu Lu Lu Lu Lu Lu Lu Lu O O O O O O O O O O O Lu Lu Lu Lu O Ca Sb Ca Ca O Sb Ca Ca Sb Ca Ca O Sb Ca Ca Sb Ca Ca O Sb Ca Ca Sb Ca Ca O Sb Ca Ca Sb Ca Ca O Sb Ca Ca Sb Ca Ca O Sb Ca Ca Sb Ca Ca O Sb Ca Ca Sb Ca Ca O Sb Ca Ca Sb Ca Ca O Sb Ca Ca Sb Ca Ca O Sb Ca Ca Sb Ca Ca O Sb Ca Ca Sb Ca Ca O Sb Ca Ca Sb Ca Ca O Sb Ca Ca Sb Ca Ca O Sb Ca Ca Sb Ca Ca O Sb Ca", "substrate_atoms": 160, "positions_from_the_learned_potential_A": [[8.64, 6.4, 7.64], [4.77, 7.44, 8.85], [9.75, 7.62, 8.85], [2.53, 0.13, 9.18], [7.92, 5.1, 9.1], [1.36, 8.55, 9.58], [9.25, 3.62, 9.85], [6.37, 6.76, 9.8], [3.85, 1.58, 9.82], [3.63, 6.19, 9.9], [8.79, 9.01, 9.93], [6.96, 0.85, 10.07], [6.46, 4.0, 10.28], [1.24, 1.13, 10.38], [9.1, 6.34, 10.41], [4.07, 9.03, 9.94], [7.63, 7.8, 11.28], [7.76, 2.46, 11.03], [2.67, 2.43, 11.34], [2.55, 7.62, 11.24], [5.29, 0.43, 11.07], [10.12, 4.73, 11.4], [10.18, 9.93, 11.25], [5.22, 5.33, 11.26], [9.19, 1.22, 12.33], [4.03, 3.87, 12.3], [6.14, 9.03, 12.3], [1.13, 6.34, 12.25], [3.58, 1.1, 12.63], [1.57, 9.1, 12.56], [6.69, 6.24, 12.62], [8.69, 4.01, 12.68], [3.88, 6.68, 12.72], [6.37, 1.62, 12.7], [8.98, 8.69, 12.77], [1.26, 3.55, 12.63], [2.58, 5.12, 13.51], [7.64, 0.05, 13.5], [9.9, 2.55, 13.86], [0.33, 7.69, 13.84], [5.44, 7.68, 13.84], [4.82, 2.54, 13.85], [7.67, 5.12, 14.2], [2.56, 10.23, 14.18], [6.35, 3.56, 14.98], [3.89, 8.68, 14.98], [1.23, 1.56, 14.98], [9.01, 6.68, 14.98], [6.68, 9.13, 15.1], [8.68, 1.11, 15.1], [3.56, 4.01, 15.1], [1.56, 6.23, 15.1], [1.11, 9.01, 15.43], [6.23, 6.35, 15.43], [4.01, 1.23, 15.43], [9.13, 3.89, 15.43], [2.56, 2.56, 16.43], [2.56, 7.68, 16.43], [7.68, 7.68, 16.43], [7.68, 2.56, 16.43], [0.0, 5.46, 16.43], [5.12, 9.9, 16.43], [5.12, 4.78, 16.43], [0.0, 0.34, 16.43], [4.01, 6.35, 17.43], [9.13, 9.01, 17.43], [1.11, 3.89, 17.43], [6.23, 1.23, 17.43], [8.68, 6.23, 17.76], [6.68, 4.01, 17.76], [1.56, 1.11, 17.76], [3.56, 9.13, 17.76], [9.01, 1.56, 17.88], [1.23, 6.68, 17.88], [3.89, 3.56, 17.88], [6.35, 8.68, 17.88], [7.68, 0.0, 18.65], [2.56, 5.12, 18.65], [4.78, 7.68, 18.99], [5.46, 2.56, 18.99], [0.34, 2.56, 18.99], [9.9, 7.68, 18.99], [2.56, 0.0, 19.33], [7.68, 5.12, 19.33], [1.23, 8.68, 20.1], [9.01, 3.56, 20.1], [6.35, 6.68, 20.1], [3.89, 1.56, 20.1], [1.56, 4.01, 20.22], [3.56, 6.23, 20.22], [8.68, 9.13, 20.22], [6.68, 1.11, 20.22], [6.23, 3.89, 20.55], [1.11, 1.23, 20.55], [9.13, 6.35, 20.55], [4.01, 9.01, 20.55], [7.68, 7.68, 21.55], [7.68, 2.56, 21.55], [2.56, 2.56, 21.55], [2.56, 7.68, 21.55], [5.12, 0.34, 21.55], [0.0, 4.78, 21.55], [0.0, 9.9, 21.55], [5.12, 5.46, 21.55], [9.13, 1.23, 22.55], [4.01, 3.89, 22.55], [6.23, 9.01, 22.55], [1.11, 6.35, 22.55], [3.56, 1.11, 22.88], [1.56, 9.13, 22.88], [6.68, 6.23, 22.88], [8.68, 4.01, 22.88], [3.89, 6.68, 23.0], [6.35, 1.56, 23.0], [9.01, 8.68, 23.0], [1.23, 3.56, 23.0], [2.55, 5.11, 23.82], [7.68, 0.02, 23.77], [9.94, 2.55, 24.12], [0.35, 7.68, 24.13], [5.4, 7.73, 24.08], [4.78, 2.56, 24.11], [7.71, 5.14, 24.41], [2.57, 10.24, 24.46], [6.35, 3.63, 25.11], [3.85, 8.66, 25.32], [1.29, 1.58, 25.32], [9.02, 6.68, 25.36], [6.62, 9.2, 25.37], [8.69, 1.1, 25.36], [3.55, 3.96, 25.45], [1.61, 6.28, 25.39], [1.07, 9.05, 25.7], [6.21, 6.42, 25.63], [4.07, 1.2, 25.72], [9.15, 3.86, 25.68], [2.64, 2.43, 26.82], [2.45, 7.77, 26.83], [7.61, 7.81, 26.57], [7.61, 2.6, 26.6], [0.02, 5.43, 26.75], [5.02, 9.86, 26.83], [5.11, 4.95, 26.57], [10.21, 0.33, 26.71], [3.94, 6.32, 27.8], [9.0, 9.05, 27.59], [1.4, 3.98, 27.57], [6.21, 1.17, 27.86], [6.5, 4.01, 27.79], [1.34, 1.23, 28.16], [3.46, 9.2, 28.21], [8.79, 1.61, 28.24], [1.09, 6.73, 28.23], [3.77, 3.44, 28.85], [6.36, 8.57, 28.15], [7.7, 10.06, 28.87], [2.53, 5.26, 28.87], [5.68, 2.76, 29.16], [0.01, 2.95, 28.86], [9.3, 4.81, 28.57], [5.91, 7.92, 52.84], [4.88, 0.75, 52.58], [5.9, 2.8, 50.26], [2.83, 1.77, 50.26], [3.86, 3.82, 50.32], [4.88, 0.75, 47.96], [3.86, 3.82, 47.51], [4.88, 0.75, 44.77], [3.86, 3.82, 44.32], [2.83, 1.77, 42.02], [5.9, 2.79, 42.02], [4.88, 0.75, 42.02], [3.86, 3.82, 39.73], [4.88, 0.75, 39.28], [5.91, 7.91, 36.54], [4.88, 0.75, 36.09], [3.86, 8.9, 33.73], [6.93, 9.89, 33.83], [5.9, 7.91, 34.12], [5.01, 0.69, 31.43], [3.79, 3.73, 31.5], [7.95, 1.77, 52.84], [6.93, 4.84, 52.58], [7.95, 6.89, 50.26], [4.88, 5.87, 50.26], [5.91, 7.92, 50.32], [6.93, 4.84, 47.96], [5.91, 7.91, 47.51], [6.93, 4.84, 44.77], [5.91, 7.91, 44.32], [4.88, 5.87, 42.02], [7.95, 6.89, 42.02], [6.93, 4.84, 42.02], [5.91, 7.91, 39.73], [6.93, 4.84, 39.28], [7.95, 1.77, 36.54], [6.93, 4.84, 36.09], [5.91, 2.8, 33.92], [8.98, 3.92, 33.88], [7.99, 1.78, 33.86], [6.85, 4.75, 31.43], [4.84, 7.77, 29.48], [1.81, 9.96, 52.84], [0.79, 2.79, 52.58], [1.81, 4.84, 50.26], [8.98, 3.82, 50.26], [10.0, 5.87, 50.32], [0.79, 2.79, 47.96], [10.0, 5.87, 47.51], [0.79, 2.79, 44.77], [10.0, 5.87, 44.32], [8.98, 3.82, 42.02], [1.81, 4.84, 42.02], [0.79, 2.79, 42.02], [10.0, 5.87, 39.73], [0.79, 2.79, 39.28], [1.81, 9.96, 36.54], [0.79, 2.79, 36.09], [10.08, 0.71, 33.9], [2.83, 1.69, 33.88], [1.85, 9.93, 34.15], [0.83, 2.86, 31.62], [9.75, 6.38, 30.01], [3.86, 3.82, 52.84], [2.83, 6.89, 52.58], [3.86, 8.94, 50.26], [0.79, 7.91, 50.26], [1.81, 9.96, 50.32], [2.83, 6.89, 47.96], [1.81, 9.96, 47.51], [2.83, 6.89, 44.77], [1.81, 9.96, 44.32], [0.79, 7.91, 42.02], [3.86, 8.94, 42.02], [2.83, 6.89, 42.02], [1.81, 9.96, 39.73], [2.83, 6.89, 39.28], [3.86, 3.82, 36.54], [2.83, 6.89, 36.09], [1.75, 4.9, 33.9], [4.9, 5.9, 33.81], [3.83, 3.79, 33.82], [2.68, 6.79, 31.51], [2.15, 10.18, 29.81], [10.0, 5.87, 52.84], [8.98, 8.94, 52.58], [10.0, 0.75, 50.26], [6.93, 9.96, 50.26], [7.95, 1.77, 50.32], [8.98, 8.94, 47.96], [7.95, 1.77, 47.51], [8.98, 8.94, 44.77], [7.95, 1.77, 44.32], [6.93, 9.96, 42.02], [10.0, 0.75, 42.02], [8.98, 8.94, 42.02], [7.95, 1.77, 39.73], [8.98, 8.94, 39.28], [10.0, 5.87, 36.54], [8.98, 8.94, 36.09], [7.93, 6.9, 33.68], [0.76, 7.93, 33.76], [9.96, 5.92, 34.14], [9.07, 9.13, 31.45], [8.07, 1.85, 31.61]], "relaxed_positions_A": [[8.64, 6.4, 7.64], [4.77, 7.44, 8.85], [9.75, 7.62, 8.85], [2.53, 0.13, 9.18], [7.92, 5.1, 9.1], [1.36, 8.55, 9.58], [9.25, 3.62, 9.85], [6.37, 6.76, 9.8], [3.85, 1.58, 9.82], [3.63, 6.19, 9.9], [8.79, 9.01, 9.93], [6.96, 0.85, 10.07], [6.46, 4.0, 10.28], [1.24, 1.13, 10.38], [9.1, 6.34, 10.41], [4.07, 9.03, 9.94], [7.63, 7.8, 11.28], [7.76, 2.46, 11.03], [2.67, 2.43, 11.34], [2.55, 7.62, 11.24], [5.29, 0.43, 11.07], [10.12, 4.73, 11.4], [10.18, 9.93, 11.25], [5.22, 5.33, 11.26], [9.19, 1.22, 12.33], [4.03, 3.87, 12.3], [6.14, 9.03, 12.3], [1.13, 6.34, 12.25], [3.58, 1.1, 12.63], [1.57, 9.1, 12.56], [6.69, 6.24, 12.62], [8.69, 4.01, 12.68], [3.88, 6.68, 12.72], [6.37, 1.62, 12.7], [8.98, 8.69, 12.77], [1.26, 3.55, 12.63], [2.58, 5.12, 13.51], [7.64, 0.05, 13.5], [9.9, 2.55, 13.86], [0.33, 7.69, 13.84], [5.44, 7.68, 13.84], [4.82, 2.54, 13.85], [7.67, 5.12, 14.2], [2.56, 10.23, 14.18], [6.35, 3.56, 14.98], [3.89, 8.68, 14.98], [1.23, 1.56, 14.98], [9.01, 6.68, 14.98], [6.68, 9.13, 15.1], [8.68, 1.11, 15.1], [3.56, 4.01, 15.1], [1.56, 6.23, 15.1], [1.11, 9.01, 15.43], [6.23, 6.35, 15.43], [4.01, 1.23, 15.43], [9.13, 3.89, 15.43], [2.56, 2.56, 16.43], [2.56, 7.68, 16.43], [7.68, 7.68, 16.43], [7.68, 2.56, 16.43], [0.0, 5.46, 16.43], [5.12, 9.9, 16.43], [5.12, 4.78, 16.43], [0.0, 0.34, 16.43], [4.01, 6.35, 17.43], [9.13, 9.01, 17.43], [1.11, 3.89, 17.43], [6.23, 1.23, 17.43], [8.68, 6.23, 17.76], [6.68, 4.01, 17.76], [1.56, 1.11, 17.76], [3.56, 9.13, 17.76], [9.01, 1.56, 17.88], [1.23, 6.68, 17.88], [3.89, 3.56, 17.88], [6.35, 8.68, 17.88], [7.68, 0.0, 18.65], [2.56, 5.12, 18.65], [4.78, 7.68, 18.99], [5.46, 2.56, 18.99], [0.34, 2.56, 18.99], [9.9, 7.68, 18.99], [2.56, 0.0, 19.33], [7.68, 5.12, 19.33], [1.23, 8.68, 20.1], [9.01, 3.56, 20.1], [6.35, 6.68, 20.1], [3.89, 1.56, 20.1], [1.56, 4.01, 20.22], [3.56, 6.23, 20.22], [8.68, 9.13, 20.22], [6.68, 1.11, 20.22], [6.23, 3.89, 20.55], [1.11, 1.23, 20.55], [9.13, 6.35, 20.55], [4.01, 9.01, 20.55], [7.68, 7.68, 21.55], [7.68, 2.56, 21.55], [2.56, 2.56, 21.55], [2.56, 7.68, 21.55], [5.12, 0.34, 21.55], [0.0, 4.78, 21.55], [0.0, 9.9, 21.55], [5.12, 5.46, 21.55], [9.13, 1.23, 22.55], [4.01, 3.89, 22.55], [6.23, 9.01, 22.55], [1.11, 6.35, 22.55], [3.56, 1.11, 22.88], [1.56, 9.13, 22.88], [6.68, 6.23, 22.88], [8.68, 4.01, 22.88], [3.89, 6.68, 23.0], [6.35, 1.56, 23.0], [9.01, 8.68, 23.0], [1.23, 3.56, 23.0], [2.56, 5.12, 23.79], [7.68, 0.01, 23.75], [9.93, 2.55, 24.11], [0.36, 7.68, 24.13], [5.41, 7.7, 24.09], [4.77, 2.56, 24.09], [7.69, 5.13, 24.43], [2.57, 10.23, 24.45], [6.35, 3.6, 25.11], [3.87, 8.68, 25.28], [1.27, 1.56, 25.25], [9.01, 6.67, 25.33], [6.63, 9.17, 25.33], [8.69, 1.11, 25.32], [3.56, 3.97, 25.37], [1.61, 6.29, 25.33], [1.09, 9.05, 25.67], [6.21, 6.38, 25.62], [4.06, 1.2, 25.67], [9.15, 3.86, 25.65], [2.64, 2.46, 26.73], [2.49, 7.76, 26.77], [7.6, 7.8, 26.54], [7.63, 2.58, 26.56], [0.04, 5.44, 26.69], [5.03, 9.87, 26.77], [5.1, 4.86, 26.6], [10.22, 0.34, 26.67], [3.94, 6.34, 27.7], [8.97, 9.08, 27.51], [1.4, 3.99, 27.47], [6.24, 1.18, 27.74], [6.61, 4.0, 27.75], [1.36, 1.28, 28.07], [3.46, 9.2, 28.11], [8.82, 1.61, 28.18], [1.15, 6.71, 28.12], [3.9, 3.52, 28.34], [6.35, 8.6, 28.08], [7.7, 10.07, 28.79], [2.55, 5.25, 28.75], [5.68, 2.77, 29.05], [0.04, 2.97, 28.77], [9.37, 4.84, 28.52], [5.93, 7.95, 52.78], [4.9, 0.78, 52.52], [5.92, 2.83, 50.2], [2.85, 1.81, 50.2], [3.88, 3.86, 50.26], [4.9, 0.78, 47.9], [3.88, 3.85, 47.45], [4.9, 0.78, 44.71], [3.88, 3.85, 44.26], [2.85, 1.81, 41.96], [5.92, 2.83, 41.96], [4.9, 0.78, 41.96], [3.88, 3.85, 39.67], [4.9, 0.78, 39.22], [5.93, 7.95, 36.48], [4.9, 0.78, 36.03], [3.87, 8.93, 33.65], [6.94, 9.93, 33.75], [5.92, 7.95, 34.06], [5.02, 0.74, 31.3], [3.84, 3.81, 31.53], [7.97, 1.81, 52.78], [6.95, 4.88, 52.52], [7.97, 6.93, 50.2], [4.9, 5.9, 50.2], [5.93, 7.95, 50.26], [6.95, 4.88, 47.9], [5.93, 7.95, 47.45], [6.95, 4.88, 44.71], [5.93, 7.95, 44.26], [4.9, 5.9, 41.96], [7.97, 6.93, 41.96], [6.95, 4.88, 41.96], [5.93, 7.95, 39.67], [6.95, 4.88, 39.22], [7.97, 1.81, 36.48], [6.95, 4.88, 36.03], [5.94, 2.83, 33.87], [9.01, 3.95, 33.81], [8.01, 1.82, 33.75], [6.85, 4.8, 31.34], [4.83, 7.79, 29.41], [1.83, 10.0, 52.78], [0.81, 2.83, 52.52], [1.83, 4.88, 50.2], [9.0, 3.86, 50.2], [10.02, 5.9, 50.26], [0.81, 2.83, 47.9], [10.02, 5.9, 47.45], [0.81, 2.83, 44.71], [10.02, 5.9, 44.26], [9.0, 3.85, 41.96], [1.83, 4.88, 41.96], [0.81, 2.83, 41.96], [10.02, 5.9, 39.67], [0.81, 2.83, 39.22], [1.83, 10.0, 36.48], [0.81, 2.83, 36.03], [10.09, 0.74, 33.83], [2.85, 1.72, 33.83], [1.87, 9.96, 34.09], [0.89, 2.87, 31.54], [9.81, 6.41, 29.96], [3.88, 3.86, 52.78], [2.85, 6.93, 52.52], [3.88, 8.98, 50.2], [0.81, 7.95, 50.2], [1.83, 10.0, 50.26], [2.85, 6.93, 47.9], [1.83, 10.0, 47.45], [2.85, 6.93, 44.71], [1.83, 10.0, 44.26], [0.81, 7.95, 41.96], [3.88, 8.97, 41.96], [2.85, 6.93, 41.96], [1.83, 10.0, 39.67], [2.85, 6.93, 39.22], [3.88, 3.85, 36.48], [2.85, 6.93, 36.03], [1.76, 4.93, 33.85], [4.92, 5.95, 33.78], [3.86, 3.83, 33.78], [2.69, 6.81, 31.43], [2.17, 10.21, 29.72], [10.02, 5.9, 52.78], [9.0, 8.97, 52.52], [10.02, 0.78, 50.2], [6.95, 10.0, 50.2], [7.97, 1.81, 50.26], [9.0, 8.97, 47.9], [7.97, 1.81, 47.45], [9.0, 8.97, 44.71], [7.97, 1.81, 44.26], [6.95, 10.0, 41.96], [10.02, 0.78, 41.96], [9.0, 8.97, 41.96], [7.97, 1.81, 39.67], [9.0, 8.97, 39.22], [10.02, 5.9, 36.48], [9.0, 8.97, 36.03], [7.95, 6.94, 33.61], [0.78, 7.96, 33.7], [9.98, 5.95, 34.08], [9.08, 9.15, 31.37], [8.11, 1.89, 31.5]], "largest_force_eV_per_A": 0.042}, "notes_on_the_results": {"known_limit": "Where our DFT code holds a lanthanide's 4f shell in the core, it uses pslibrary's PAW files with an added f projector. That projector was set by agreement with VASP, so a repeat in VASP isn't wholly independent. Our DFT code often warns that a k-mesh, which is shifted off Γ, lacks the crystal's symmetry. For 107 bulk crystals with that warning, the HSE06 gaps were within 0.1 eV of VASP's. Its effect on the slabs is untested. ", "warnings": ["The slab of Lu₂O₃ carries a field, by which its levels are put 0.44 eV lower at the interface than in its middle. The values are less sure for that.", "Alone, the slab of Lu₂O₃ has states deep in its gap, as a face that isn't fully reconstructed does. Its bare levels, the dipole and the work may therefore be far from a real surface's, and so may the line-up where the crystals hardly bond.", "The slab of Ca₄Sb₂O carries a field, by which its levels are put 0.20 eV higher at the interface than in its middle. The values are less sure for that.", "The joined cell has rearranged, moving an atom of O in Lu₂O₃ by 3.2 Å and an atom of Ca in Ca₄Sb₂O by 1.9 Å, and another search could end elsewhere.", "The crystals have begun to react or mix, and the values include that. These atoms have lost at least half of their shortest bonds to their own crystal, and are bonded to the other: 3 Ca of Ca₄Sb₂O (from O to O)."]}, "run_times": ["structure search with the learned potential PET-MAD and D3 (265 atoms): 749 s on 16 vCPUs (AMD EPYC).", "r²SCAN+rVV10 potentials and edges of a bulk crystal in our DFT code (40 atoms): 13 s on 16 vCPUs (AMD EPYC).", "HSE06 band edges of a bulk crystal in our DFT code (40 atoms): 102 s on 60 vCPUs (AMD EPYC).", "r²SCAN+rVV10 potentials and edges of a bulk crystal in our DFT code (7 atoms): 9 s on 16 vCPUs (AMD EPYC).", "HSE06 band edges of a bulk crystal in our DFT code (7 atoms): 9 s on 16 vCPUs (AMD EPYC).", "r²SCAN+rVV10 relaxation of a slab in our DFT code, 6 runs (160 to 265 atoms): 1,485 to 12,112 s each on 16 vCPUs (AMD EPYC, Intel Xeon).", "r²SCAN+rVV10 single point of a slab in our DFT code, 4 runs (160 to 265 atoms): 236 to 4,722 s each on 16 vCPUs (AMD EPYC, Intel Xeon).", "r²SCAN+rVV10 relaxation of a slab in our DFT code (105 atoms): 121 s on 16 vCPUs (Intel Xeon).", "r²SCAN+rVV10 single point of a slab in our DFT code (105 atoms): 47 s on 16 vCPUs (AMD EPYC)."]}